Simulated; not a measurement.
{"formula": "SrIrPtGe2", "space_group": "P4/nmm", "property": "Bader charges", "method": {"name": "r²SCAN, with Bader's analysis of the density", "program": "our DFT code", "known_error": "In our tests on over 100 crystals, our DFT code's and VASP's mean charges of an element differed by 0.01 e in the median, and by about 0.3 e at most, in perchlorates, where our DFT code's match a calculation with all the electrons."}, "notes": ["Sites are numbered by element in the order of the structure's list, and are given only where an element's atoms differ by 0.05 e or more.", "A Bader charge is not an oxidation state: in a salt it's usually smaller, and in an alloy it also counts how the atoms share the space.", "Our own script averages the atoms' charges, and gives any maximum of the density on a bond between two like atoms of a non-metal or metalloid to those atoms.", "Electrons between the atoms, as in an electride, count as an atom's unless the density has a maximum there.", "The values leave out spin–orbit coupling."], "structure": {"origin_choice": 2, "cell": {"a": 4.291, "c": 10.394}, "sites": [["Sr", "2c", 0.25, 0.25, 0.251], ["Ir", "2a", 0.75, 0.25, 0], ["Pt", "2c", 0.25, 0.25, 0.6276], ["Ge", "2b", 0.75, 0.25, 0.5], ["Ge", "2c", 0.25, 0.25, 0.8768]], "relaxed_in": "r²SCAN", "starting_structure": "a guess, made by putting other elements into another crystal's structure, and relaxing or resizing it with learned potentials"}, "values": {"mean_charges_e": {"Sr": 1.42, "Ir": -0.82, "Pt": -1.24, "Ge": 0.32}, "charges_of_unlike_sites_e": {"Ge1": 0.36, "Ge2": 0.28}, "mean_basin_volumes_Å3": {"Sr": 17.2, "Ir": 22.2, "Pt": 24.7, "Ge": 15.8}}, "ground_state": {"method": "r²SCAN", "program": "our DFT code", "energy_above_hull_meV_per_atom": 0, "magnetic_order": "none"}, "repeats": [{"of": "Bader's analysis", "report": ["The program critic2 divided VASP's r²SCAN density of our DFT code's structure among the atoms by Bader's method.", "Bader charges, in e, as each element's mean: Sr +1.41, Ir −0.83, Pt −1.25 and Ge +0.33.", "Where an element's atoms differ, their charges by site are: Ge1 +0.37 and Ge2 +0.29."]}], "run_times": {"this_property": ["Our DFT code, r²SCAN single point with Bader charges (10 atoms, 486 k-points): 29 s on 4 vCPUs (AMD EPYC)."]}}